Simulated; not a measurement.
{"title": "Diffusion of Ni through Nb₂N, as an interstitial", "series": ["Guests in Nb₂N, between the sites", "Ni in conducting nitrides, between the sites"], "method": "Plane-wave PAW DFT in our DFT code, in a neutral periodic cell of the ideal crystal, of fixed size, at 0 K, with no zero-point energy or spin–orbit coupling. The learned potential PET-OMat-S 1.0 proposed starting structures, and gives none of the values. r²SCAN relaxed them with quicker settings: a 2×2×2 k-mesh, a smearing of 0.2 eV, coarser grids, larger cores for a host's late metals, and plane waves that fade out around 390 eV. r²SCAN's energies are single points at those structures, on a 6×6×6 mesh (interpolated from a coarser one) with that cutoff at 510 eV and a search for lower electronic and magnetic states, and are extrapolated from a smearing of 0.1 eV to none. PBEsol, RPBE and optB86b-vdW gave single points on the coarse mesh, with spin only where r²SCAN has moments and with those structures stretched to each one's own lattice, and take r²SCAN's correction for the mesh. HSE06 did likewise at r²SCAN's lattice, for r²SCAN's lowest form and highest saddle alone, though a hybrid on so coarse a mesh is unreliable in a conductor.", "search": "The potential found 9 forms and tried 52 paths between them. r²SCAN then made 15 relaxations, screened the saddles that could matter by single points, and made 2 climbing-image elastic bands, from bent starts. No saddle's vibrations were calculated. The search lets the guest push out a host atom that stays near, but adds no other defect to the ideal crystal. This is diffusion through the perfect lattice, while in a real film grain boundaries are often much faster.", "definitions": "The migration barrier is the highest saddle of the lowest path found on which the guest can travel without end, over the defect's lowest form. The highest saddle over the guest's own element is the solution energy plus the barrier. The guest comes from face-centred cubic Ni, whose atoms' moments, in μB, are 0.7 in r²SCAN, 0.6 in PBEsol, 0.7 in RPBE and 0.6 in optB86b-vdW. A relaxation volume is by how much the defect would swell the crystal at a fixed shape (which the bulk modulus also assumes), and directions are on the conventional cell's three axes.", "known_errors": "Interstitials' barriers in compounds haven't been checked against measurements. In tests, a final mesh 1.6 times as dense moved 9 barriers by 0.01 eV on average (0.4% of their size, and 0.03 eV at most), and 21 vacancies' formation energies by 0.03 eV on average (1.4% of their size, and 0.13 eV at most). Cells of twice the size moved 14 barriers by 0.09 eV on average (3.0% of their size, and 0.39 eV at most), and 12 vacancies' formation energies by 0.07 eV on average (2.3% of their size, and 0.29 eV at most). VASP in our DFT code's place moved 7 barriers by 0.01 eV on average (0.3% of their size, and 0.02 eV at most), and 4 vacancies' formation energies by 0.01 eV on average (0.3% of their size, and 0.02 eV at most). The search can miss a lower path or form. Of 53 routes that a test searched again, twice as hard and with other potentials, 4 ended with a saddle or a resting form over 0.1 eV lower, and 2 with one that much higher, by up to 23% of the barrier. ", "host": {"name": "Nb₂N", "structure": "ε-Fe₂N type, a hexagonal metal with half its octahedral holes filled", "space_group": "P-31m (162)", "r²SCAN lattice constants, Å": [5.304, 5.304, 4.977], "r²SCAN bulk modulus, GPa": 270, "supercell": "108 sites, at least 11.72 Å from their images", "formation energy, eV per atom": {"r²SCAN": -1.05, "PBEsol": -1.07, "RPBE": -0.81, "optB86b-vdW": -1.05}, "r²SCAN mean Bader charges, e": {"Nb": 0.89, "N": -1.78}, "r²SCAN chemical potentials, in eV from the pure elements'": {"Nb-rich": {"Nb": 0.0, "N": -3.15}, "N-rich": {"Nb": -1.58, "N": 0.0}}}, "values": {"migration barrier, eV": {"r²SCAN": 1.58, "PBEsol": 1.52, "RPBE": 1.44, "optB86b-vdW": 1.5, "HSE06": 1.53}, "solution energy, eV": {"r²SCAN": 3.07, "PBEsol": 3.11, "RPBE": 3.15, "optB86b-vdW": 2.96}, "highest saddle over the guest's own element, eV": {"r²SCAN": 4.65, "PBEsol": 4.63, "RPBE": 4.59, "optB86b-vdW": 4.46}, "directions": "That barrier is for travel within the (0 0 1) plane or any equivalent.", "migration barrier in all three dimensions, eV": {"r²SCAN": 2.57, "PBEsol": 2.61, "RPBE": 2.41, "optB86b-vdW": 2.61}, "agreement": "r²SCAN, PBEsol, RPBE and optB86b-vdW put the migration barrier from 1.44 to 1.58 eV, a spread of 9% of r²SCAN's value."}, "rates": {"about": "Each is log₁₀ of a rate in s⁻¹, as ν exp(−E/kT) with that functional's energy. ν is 3 THz, the frequency in a sine-shaped well of the limiting hop's r²SCAN height, length and mass. That leaves out the entropy and the number of equivalent hops, which can add two or more decades, and an error of 0.1 eV is 0.75 decades at 400 °C.", "one interstitial's passages over the highest saddle": {"100 °C": {"r²SCAN": -8.9, "PBEsol": -8.0, "RPBE": -6.9, "optB86b-vdW": -7.8}, "400 °C": {"r²SCAN": 0.7, "PBEsol": 1.1, "RPBE": 1.7, "optB86b-vdW": 1.2}, "800 °C": {"r²SCAN": 5.1, "PBEsol": 5.4, "RPBE": 5.7, "optB86b-vdW": 5.4}}}, "the lowest form, in r²SCAN": {"form": "The guest lies off the sites, 2.17 Å from the nearest.", "guest's nearest atoms' distances, Å": {"Nb": [2.33, 2.33, 2.33, 2.33, 2.33, 2.33], "N": [2.58, 2.58]}, "guest's Bader charge, e": -1.0, "guest's Bader volume, Å³": 12.5, "guest's moment, μB": 0.0, "relaxation volume, Å³": 10.1, "atoms around the guest (x y z from it, Å)": "Nb 0.94 1.63 1.37; Nb 1.88 0.00 -1.37; Nb -0.94 1.63 -1.37; Nb -0.94 -1.63 -1.37; Nb -1.88 0.00 1.37; Nb 0.94 -1.63 1.37; N 0.00 0.00 2.58; N 0.00 0.00 -2.58; N 2.66 1.53 0.00; N 2.66 -1.53 0.00; N 0.00 3.07 0.00; N 0.00 -3.07 0.00; N -2.66 1.53 0.00; N -2.66 -1.53 0.00"}, "the highest saddle, in r²SCAN": {"on a hop in which": "the guest moves 3.06 Å", "guest's nearest atoms' distances, Å": {"Nb": [2.1, 2.1, 2.61, 2.61, 2.61, 2.61]}, "guest's Bader charge, e": -0.94, "guest's Bader volume, Å³": 13.5, "guest's moment, μB": 0.0, "relaxation volume, Å³": 12.0, "atoms around the guest (x y z from it, Å)": "Nb -0.63 1.09 -1.67; Nb 0.63 -1.09 1.68; Nb 2.16 -0.77 -1.24; Nb -0.41 -2.26 -1.24; Nb 0.41 2.26 1.24; Nb -2.17 0.78 1.24; N 1.36 -2.36 0.02; N -1.36 2.36 -0.02; N -1.35 -0.75 -2.57; N 1.32 0.80 -2.57; N 1.35 0.75 2.57; N -1.33 -0.80 2.57; Nb -2.18 -2.28 1.26; Nb 3.06 0.75 1.26; Nb -3.07 -0.74 -1.26; Nb 2.18 2.28 -1.26"}, "path": {"about": "Energies here are r²SCAN's with the quicker settings, over form A, which is the lowest with the final ones. These hops can be repeated without end, and each round advances the guest by 2.65 Å along [1 1 0] on average.", "forms": {"A": {"energy, eV": 0.0, "form": "The guest lies off the sites, 2.17 Å from the nearest."}, "B": {"energy, eV": 0.49, "form": "The guest lies off the sites, 2.15 Å from the nearest."}}, "hops": [{"from": "B", "to": "B", "in which": "the guest moves 3.06 Å", "top, eV": 1.55}]}, "run_times": ["r²SCAN relaxation of the perfect supercell, in our DFT code (108 atoms): 61 s on 16 vCPUs (AMD EPYC).", "r²SCAN single points at the full cutoff, on the fine mesh with a search for lower electronic states, and on the coarse mesh, in our DFT code, 4 runs (108 to 109 atoms): 679 to 786 s each on 16 vCPUs (AMD EPYC).", "single points in PBEsol, RPBE, optB86b-vdW, in our DFT code, 2 runs (108 to 109 atoms): 146 to 506 s each on 8 vCPUs (AMD EPYC).", "relaxations of a reference crystal or molecule in each functional, in our DFT code, 8 runs (1 to 9 atoms): 7 to 87 s each on 8 vCPUs (AMD EPYC).", "a search for forms and paths with the learned potential PET-OMat-S 1.0, which only proposes structures (109 atoms): 1,074 s on 8 vCPUs (AMD EPYC).", "a stretch of the search for the lowest path, which is many r²SCAN relaxations and elastic bands, in our DFT code (109 atoms): 1,668 s on 16 vCPUs (AMD EPYC).", "single points in HSE06, in our DFT code (109 atoms): 57 s on one H200."]}